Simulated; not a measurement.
{"property": "how strain changes a point defect's energies", "host": "monoclinic HfO2", "formula": "HfO2", "defect": "an interstitial B", "symbol": "B_i", "method": "Plane-wave PAW DFT, in a supercell of 144 sites with one k-point away from Γ, Gaussian smearing of 0.01 eV and no symmetry, at 0 K and without vibrations, dispersion or spin–orbit coupling. Each charge starts from its own lowest site, structure and spin, which a search of many sites, rebonded shapes and random moves had found in r²SCAN and HSE06, without strain. HSE06 relaxed the atoms to 0.005 eV/Å without strain, and to 0.01 at each strain of the series. DD-r²SCAN and r²SCAN each moved the atoms again, without strain. Each method has its own lattice and elastic constants, and its cutoff's middle is 510 eV in HSE06, 570 eV in DD-r²SCAN and 570 eV in r²SCAN. DD-r²SCAN is a dielectric-dependent global hybrid on r²SCAN, whose 22.0% of exact exchange is the inverse of r²SCAN's optical permittivity. Each relaxed cell was searched for lower electronic states. A strained one starts from the unstrained structure and magnetic order, so another form may come lower under strain. Dipoles come from the stress less the perfect supercell's, averaged over the defect's own symmetry. Charged formation energies have Kumagai and Oba's correction, with r²SCAN's static permittivity and its slope in the strain. Their dipoles take the band edge's own slope, in place of the program's estimated offset.", "known_error": "Against measurements, and as a share of their mean size, HSE06 missed the volumes of 12 dopants in Si, Ge, GaAs and diamond by 20% on average, the pressure shifts of 16 levels in Si, Ge, GaAs and InP by 19%, and the traceless dipoles of 6 defects in Si and diamond by 26%, with every clear sign right. Most of those levels' shifts are largely the band's own. No other host was checked, and so no oxide or nitride.", "definitions": "Strain and stress are positive in tension. The conventional cell's a lies along x and its b in the plane of x and y, and tensors are listed as xx, yy, zz, yz, xz and xy. The elastic dipole is minus the formation energy's slope in the strain, with the atoms' chemical potentials fixed. The relaxation volume is that energy's slope in the pressure, where 1 Å³ is 6.24 meV/GPa. It's the crystal's change of volume at a fixed number of sites. An atom's listed neighbours are only its nearest, and may leave out bonds that are over about a tenth longer. A charged defect's values depend on where its electrons go, and have the Fermi level tied to the valence band's top unless they name the conduction band. Where a strain splits either edge, dipoles and slopes take its mean, while the series takes the highest valence state and the lowest conduction one. Under biaxial strain the crystal is a film on the named plane with a free face, and under uniaxial stress a bar along the named direction with free sides, both by linear elasticity. The values hold only for the printed form and its copies under the host's symmetry. Any form on an unlike site or along an unlike bond wasn't strained, though it can lie close in energy and have slopes of the other sign.", "notes": ["By the search it can also take the charge -3, at which it wasn't strained."], "host_crystal": {"space_group": "P2_1/c", "a_b_c_Å": {"HSE06": [5.127, 5.174, 5.302], "DD-r²SCAN": [5.102, 5.164, 5.274], "r²SCAN": [5.113, 5.182, 5.295]}, "β_in_HSE06_degrees": 99.6, "volume_per_atom_Å3": {"HSE06": 11.56, "DD-r²SCAN": 11.42, "r²SCAN": 11.53}, "bulk_modulus_GPa": {"HSE06": 209, "DD-r²SCAN": 202, "r²SCAN": 195}, "elastic_constants_in_HSE06_GPa": {"C11": 358, "C12": 180, "C13": 107, "C15": 45, "C22": 421, "C23": 174, "C25": -9, "C33": 305, "C35": 2, "C44": 97, "C46": -11, "C55": 101, "C66": 141}, "band_gap_eV": {"HSE06": 5.72, "DD-r²SCAN": 6.59, "r²SCAN": 4.59}, "gap_under_pressure_meV_per_GPa": {"HSE06": 0.4, "DD-r²SCAN": 7.8, "r²SCAN": 5.4}, "dipole_to_add_per_unit_charge_for_the_conduction_band_in_HSE06_eV": [0.9, 1.7, -2.1, 0.0, -2.7, 0.0]}, "states": [{"charge": 3, "net_spin_μB": 0, "structure_in_HSE06": {"point_group_within_0.1_Å": "1", "in_words": "One B lies between the sites, with 4 O at 1.42 to 1.51 Å. The host's other largest moves are O by 0.36 Å, O by 0.36 Å, O by 0.32 Å and Hf by 0.31 Å.", "nearest_atoms_Å": ["B 0.00 0.00 0.00", "O 0.58 -0.73 1.07", "O -1.35 -0.37 -0.39", "O 0.12 1.46 0.23", "O 0.92 -0.11 -1.19", "Hf 2.18 0.77 0.48"]}, "Bader_charges_and_volumes_in_HSE06": "B +2.39 e and 1.2 Å³; the perfect host's Hf +2.77 e and 9.8 Å³; the perfect host's O -1.39 e and 12.5 Å³", "elastic_dipole_eV": {"HSE06": [1.4, 14.2, 16.2, -3.5, 4.6, 5.9], "DD-r²SCAN": [-0.4, 14.9, 13.0, -3.7, 5.2, 6.2], "r²SCAN": [0.3, 14.6, 13.1, -3.5, 4.7, 5.8]}, "relaxation_volume_Å3": {"HSE06": 7.1, "DD-r²SCAN": 4.9, "r²SCAN": 5.6}, "relaxation_volume_with_the_Fermi_level_at_the_conduction_band_Å3": {"HSE06": 7.2, "DD-r²SCAN": 8.6, "r²SCAN": 8.2}, "slopes_of_the_formation_energy": {"meV_per_%_of_biaxial_strain": {"(0 0 1)": {"HSE06": 9, "DD-r²SCAN": -5, "r²SCAN": -10}}, "meV_per_%_of_strain_under_uniaxial_stress": {"[1 0 0]": {"HSE06": 83, "DD-r²SCAN": 100, "r²SCAN": 89}}}}, {"charge": 1, "net_spin_μB": 0, "structure_in_HSE06": {"point_group_within_0.1_Å": "1", "in_words": "One B lies between the sites, with 2 O at 1.40 to 1.42 Å. The host's other largest moves are O by 0.43 Å.", "nearest_atoms_Å": ["B 0.00 0.00 0.00", "O -0.49 -0.89 0.97", "O -0.73 1.21 0.03"]}, "Bader_charges_and_volumes_in_HSE06": "B +1.12 e and 5.9 Å³", "elastic_dipole_eV": {"HSE06": [7.9, 8.0, 3.4, 2.5, -1.7, 1.4], "DD-r²SCAN": [8.0, 8.4, 2.8, 2.4, -1.4, 1.5], "r²SCAN": [8.0, 8.1, 3.3, 2.3, -1.5, 1.3]}, "relaxation_volume_Å3": {"HSE06": 4.7, "DD-r²SCAN": 4.5, "r²SCAN": 4.8}, "relaxation_volume_with_the_Fermi_level_at_the_conduction_band_Å3": {"HSE06": 4.7, "DD-r²SCAN": 5.7, "r²SCAN": 5.7}, "slopes_of_the_formation_energy": {"meV_per_%_of_biaxial_strain": {"(0 0 1)": {"HSE06": -134, "DD-r²SCAN": -141, "r²SCAN": -134}}, "meV_per_%_of_strain_under_uniaxial_stress": {"[1 0 0]": {"HSE06": -52, "DD-r²SCAN": -51, "r²SCAN": -53}}}}, {"charge": -1, "net_spin_μB": 0, "structure_in_HSE06": {"point_group_within_0.1_Å": "1", "in_words": "One B lies between the sites, with 1 O at 1.40 Å and 2 Hf at 2.31 to 2.33 Å. The host's other largest moves are O by 0.46 Å and O by 0.30 Å.", "nearest_atoms_Å": ["B 0.00 0.00 0.00", "O -0.48 -0.73 1.10", "Hf -2.10 0.59 0.73", "Hf 0.96 -2.10 0.25", "O 0.19 -1.61 -1.68", "O -1.11 2.41 0.21"]}, "Bader_charges_and_volumes_in_HSE06": "B +0.03 e and 10.2 Å³", "elastic_dipole_eV": {"HSE06": [9.3, 13.5, -1.1, 1.4, 1.5, -4.2], "DD-r²SCAN": [10.1, 13.3, 0.7, 1.6, 1.4, -4.3], "r²SCAN": [10.1, 13.2, 0.8, 1.5, 1.4, -4.0]}, "relaxation_volume_Å3": {"HSE06": 3.6, "DD-r²SCAN": 3.9, "r²SCAN": 4.2}, "relaxation_volume_with_the_Fermi_level_at_the_conduction_band_Å3": {"HSE06": 3.5, "DD-r²SCAN": 2.7, "r²SCAN": 3.4}, "slopes_of_the_formation_energy": {"meV_per_%_of_biaxial_strain": {"(0 0 1)": {"HSE06": -233, "DD-r²SCAN": -224, "r²SCAN": -222}}, "meV_per_%_of_strain_under_uniaxial_stress": {"[1 0 0]": {"HSE06": -35, "DD-r²SCAN": -40, "r²SCAN": -41}}}}], "levels": [{"transition": "(+3/+1)", "above_the_valence_band_eV": {"HSE06": 3.91, "DD-r²SCAN": 4.35, "r²SCAN": 3.07}, "growth_of_its_distance_from_the_valence_band_meV_per_GPa": {"HSE06": -7, "DD-r²SCAN": -1, "r²SCAN": -2}, "growth_of_its_distance_from_the_conduction_band_meV_per_GPa": {"HSE06": 8, "DD-r²SCAN": 9, "r²SCAN": 8}}, {"transition": "(+1/-1)", "above_the_valence_band_eV": {"HSE06": 4.89, "DD-r²SCAN": 5.37, "r²SCAN": 4.04}, "growth_of_its_distance_from_the_valence_band_meV_per_GPa": {"HSE06": -3, "DD-r²SCAN": -2, "r²SCAN": -2}, "growth_of_its_distance_from_the_conduction_band_meV_per_GPa": {"HSE06": 4, "DD-r²SCAN": 9, "r²SCAN": 7}}], "agreement_of_the_methods": "Each of the defect's volumes and slopes has 3 methods. Of the 15 that aren't close to zero, they differ on the sign of 1 (the biaxial slope for the charge +3 on (0 0 1)), and their range is a median 16% of the largest size. They agree on the order of the charges' volumes.", "series_in_HSE06": {"hydrostatic_pressure": {"volume_change_%": [-1.5, 0.0, 1.5], "pressure_GPa": [3.05, 0.0, -3.16], "band_gap_eV": [5.732, 5.718, 5.723], "charge_+3": {"change_in_formation_energy_meV": [113, 0, -166], "the_same_at_the_conduction_band_meV": [154, 0, -152], "mean_distance_from_B_to_its_4_nearest_O_Å": [1.465, 1.467, 1.47]}, "charge_+1": {"change_in_formation_energy_meV": [87, 0, -98], "the_same_at_the_conduction_band_meV": [100, 0, -93], "mean_distance_from_B_to_its_2_nearest_O_Å": [1.411, 1.412, 1.413]}, "charge_-1": {"change_in_formation_energy_meV": [81, 0, -63], "mean_distance_from_B_to_its_1_nearest_O_Å": [1.397, 1.401, 1.404]}, "(+3/+1)_above_the_valence_band_eV": [3.892, 3.906, 3.94], "(+1/-1)_above_the_valence_band_eV": [4.886, 4.889, 4.906]}, "biaxial_strain_on_(0 0 1)": {"strain_%": [-2.0, -1.0, 0.0, 1.0, 2.0], "stress_GPa": [-8.91, -4.41, 0.0, 4.24, 8.28], "volume_change_per_unit_strain": 1.08, "band_gap_eV": [5.882, 5.782, 5.718, 5.67, 5.63], "rise_of_the_valence_top_beyond_its_mean_slope_meV": [-37, -8, 0, -7, -28], "charge_+3": {"change_in_formation_energy_meV": [-126, -31, 0, -20, -90], "the_same_at_the_conduction_band_meV": [366, 160, 0, -165, -355], "mean_distance_from_B_to_its_4_nearest_O_Å": [1.46, 1.463, 1.467, 1.471, 1.473]}, "charge_+1": {"change_in_formation_energy_meV": [219, 128, 0, -139, -284], "the_same_at_the_conduction_band_meV": [383, 192, 0, -187, -372], "mean_distance_from_B_to_its_2_nearest_O_Å": [1.407, 1.409, 1.412, 1.414, 1.416]}, "charge_-1": {"change_in_formation_energy_meV": [515, 244, 0, -221, -421], "mean_distance_from_B_to_its_1_nearest_O_Å": [1.407, 1.403, 1.401, 1.399, 1.398]}, "(+3/+1)_above_the_valence_band_eV": [4.078, 3.985, 3.906, 3.846, 3.809], "(+1/-1)_above_the_valence_band_eV": [5.036, 4.947, 4.889, 4.848, 4.82]}, "uniaxial_stress_along_[1 0 0]": {"strain_%": [-1.0, 0.0, 1.0], "stress_GPa": [-2.48, 0.0, 2.59], "volume_change_per_unit_strain": 0.49, "band_gap_eV": [5.737, 5.718, 5.7], "charge_+3": {"change_in_formation_energy_meV": [-87, 0, 71], "the_same_at_the_conduction_band_meV": [-31, 0, 16], "mean_distance_from_B_to_its_4_nearest_O_Å": [1.466, 1.467, 1.468]}, "charge_+1": {"change_in_formation_energy_meV": [51, 0, -54], "the_same_at_the_conduction_band_meV": [70, 0, -72], "mean_distance_from_B_to_its_2_nearest_O_Å": [1.412, 1.412, 1.412]}, "charge_-1": {"change_in_formation_energy_meV": [34, 0, -36], "mean_distance_from_B_to_its_1_nearest_O_Å": [1.398, 1.401, 1.404]}, "(+3/+1)_above_the_valence_band_eV": [3.975, 3.906, 3.843], "(+1/-1)_above_the_valence_band_eV": [4.88, 4.889, 4.897]}}, "run_times": ["HSE06 relaxation and search for lower states of the perfect supercell, in the DFT code (144 atoms): 42 s on one H200.", "HSE06 relaxation and search for lower states, in the DFT code (145 atoms): 44 s on one H200.", "HSE06 relaxations and searches for lower states under strain of the perfect supercell, in the DFT code, 2 runs (144 atoms): 76 to 92 s each on one H200.", "HSE06 relaxations and searches for lower states under strain of the perfect supercell, in the DFT code (144 atoms): 138 s on one H100.", "HSE06 relaxations and searches for lower states under strain, in the DFT code (145 atoms): 277 s on one H100.", "HSE06 relaxation and search for lower states, in the DFT code, 2 runs (145 atoms): 48 to 53 s each on one H100.", "HSE06 relaxations and searches for lower states under strain, in the DFT code, 2 runs (145 atoms): 308 to 309 s each on one H200.", "DD-r²SCAN relaxation and search for lower states of the perfect supercell, in the DFT code (144 atoms): 56 s on one H200.", "DD-r²SCAN relaxation and search for lower states, in the DFT code (145 atoms): 61 s on one H100.", "DD-r²SCAN relaxation and search for lower states, in the DFT code, 2 runs (145 atoms): 65 to 67 s each on one H200.", "r²SCAN relaxation and search for lower states of the perfect supercell, in the DFT code (144 atoms): 178 s on 16 vCPUs (AMD EPYC).", "r²SCAN relaxation and search for lower states, in the DFT code, 3 runs (145 atoms): 232 to 380 s each on 16 vCPUs (AMD EPYC)."]}